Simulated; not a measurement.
{"formula": "LiAcCl4", "space_group": "I4_1/a", "property": "orbital make-up of the electronic states", "method": {"name": "r²SCAN+rVV10, with Löwdin's projections of the states", "program": "our DFT code", "known_error": "In our tests on 61 crystals, our DFT code and VASP agreed within 0.05 eV on a centre and 1 point on a share nine times in ten, but another choice of orbitals often changes a share by 10 to 60% of itself, and typically moves a centre by 0.1 eV, or by 0.3 for an early metal's d and 0.7 for a metal's p."}, "notes": ["Our DFT code projects the states on free atoms' orbitals, made orthogonal by Löwdin's method, and our own script averages over energy, so counts and shares are approximate.", "A shell's centre is the mean energy of the middle 80% of its filled states, over all its element's atoms, and its marks are the means around their 10% and 90% points. Its count includes its share of the bonds, so a formally empty shell has one too.", "Energies are from the valence-band top, and states are counted down to −12 eV, or −17 for Ac 6d and Cl 3p. A shell may have gaps between its marks, so its centre is a mean and needn't be a level. Weight in a distant band can pull a mark far out, and the centre too.", "The shares of the highest filled and the lowest empty state are means over any states that are degenerate with them. Those within 0.3 eV can differ, since a flatter band nearby can outweigh that state.", "The rest of the states lies in shells that aren't named, such as most elements' outer s, or in no orbital, as between the atoms. Most metals' empty p shells aren't projected on, so their neighbours' counts and shares take in part of that weight.", "The d shell of Ac is wide enough to take in part of the neighbours' states, so its weight in the filled states can be too high.", "The f shell of Ac is empty in the free atom, so its count is mixed in from other states, and its weight in the filled states depends much on the projection.", "r²SCAN puts the empty f levels of Ac too low, so their share of the lowest empty states can be too high.", "The values leave out spin–orbit coupling.", "The remaining notes are on the crystal's structure and ground state.", "The gap of a halide in r²SCAN+rVV10 is typically 25 to 35% too narrow, by our tests."], "values": {"filled_shells": {"Ac 6d": {"electrons_per_atom": 1.5, "centre_eV": null, "lower_mark_eV": null, "upper_mark_eV": -1.0}, "Ac 5f": {"electrons_per_atom": 0.4, "centre_eV": -1.2, "lower_mark_eV": -2.3, "upper_mark_eV": -0.4}, "Cl 3p": {"electrons_per_atom": 5.5, "centre_eV": -1.19, "lower_mark_eV": -2.3, "upper_mark_eV": -0.2}}, "shares_within_0.3_eV_of_the_valence_band_top_percent": {"Cl 3p": 97, "Ac 5f": 1, "Ac 6d": 1, "the rest": 1}, "shares_within_0.3_eV_of_the_conduction_band_bottom_percent": {"Ac 6d": 81, "Cl 3p": 7, "Ac 5f": 3, "the rest": 9}, "shares_of_the_highest_filled_state_percent": {"Cl 3p": 98, "Ac 5f": 1, "Ac 6d": 1}, "shares_of_the_lowest_empty_state_percent": {"Ac 6d": 84, "Cl 3p": 7, "Ac 5f": 3, "the rest": 7}}, "structure": {"origin_choice": 2, "cell": {"a": 6.648, "c": 14.054}, "sites": [["Li", "4a", 0, 0.25, 0.125], ["Ac", "4b", 0, 0.25, 0.625], ["Cl", "16f", 0.1611, 0.0185, 0.7932]], "relaxed_in": "r²SCAN+rVV10", "starting_structure": "a guess, made by putting other elements into another crystal's structure, and relaxing or resizing it with learned potentials"}, "ground_state": {"method": "r²SCAN+rVV10", "program": "our DFT code", "energy_above_hull_meV_per_atom": 30, "magnetic_order": "none"}, "notes_on_the_results": {"notes": ["Part of Ac 6d lies far down, among the s bands, which pull its lower mark down to −13.6 eV, and can pull its centre too, which comes out at −4.11 eV, so neither is given as a value."]}, "run_times": {"this_property": ["Our DFT code, r²SCAN+rVV10 single point with density of states (12 atoms, 4×4×4 k-mesh, 9×9×9 k-mesh for the density of states): 31 s on 16 vCPUs (Intel Xeon)."]}}